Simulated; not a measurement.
{"formula": "RaSr3Cl8", "space_group": "I4/mmm", "property": "orbital make-up of the electronic states", "method": {"name": "r²SCAN+rVV10, with Löwdin's projections of the states", "program": "our DFT code", "known_error": "In our tests on 61 crystals, our DFT code and VASP agreed within 0.05 eV on a centre and 1 point on a share nine times in ten, but another choice of orbitals often changes a share by 10 to 60% of itself, and typically moves a centre by 0.1 eV, or by 0.3 for an early metal's d and 0.7 for a metal's p."}, "notes": ["Our DFT code projects the states on free atoms' orbitals, made orthogonal by Löwdin's method, and our own script averages over energy, so counts and shares are approximate.", "A shell's centre is the mean energy of the middle 80% of its filled states, over all its element's atoms, and its marks are the means around their 10% and 90% points. Its count includes its share of the bonds, so a formally empty shell has one too.", "Energies are from the valence-band top, and states are counted down to −17 eV. A shell may have gaps between its marks, so its centre is a mean and needn't be a level. Weight in a distant band can pull a mark far out, and the centre too.", "The shares of the highest filled and the lowest empty state are means over any states that are degenerate with them. Those within 0.3 eV can differ, since a flatter band nearby can outweigh that state.", "The empty d shells of Ra and Sr are projected on for the shares, and not for the counts.", "The d shells of Ra and Sr are wide enough to take in part of the neighbours' states, so their weight in the filled states can be too high.", "The values leave out spin–orbit coupling.", "The remaining notes are on the crystal's structure and ground state.", "Nearly all the compounds of Ra from which the hull is built are copies of like elements' compounds, so a missing competing phase is likelier than usual.", "The gap of a halide in r²SCAN+rVV10 is typically 25 to 35% too narrow, by our tests."], "caution": "Some of these results are doubtful; see the notes after them.", "values": {"filled_shells": {"Cl 3p": {"electrons_per_atom": 5.8, "centre_eV": -1.16, "lower_mark_eV": -2.1, "upper_mark_eV": -0.3}}, "shares_within_0.3_eV_of_the_valence_band_top_percent": {"Cl 3p": 97, "Sr 4d": 1, "Ra 6d": 1, "the rest": 2}, "shares_within_0.3_eV_of_the_conduction_band_bottom_percent": {"Sr 4d": 35, "Ra 6d": 19, "Cl 3p": 6, "the rest": 41}, "shares_of_the_highest_filled_state_percent": {"Cl 3p": 100}, "shares_of_the_lowest_empty_state_percent": {"Sr 4d": 13, "Ra 6d": 4, "Cl 3p": 2, "the rest": 81}}, "structure": {"cell": {"a": 7.093, "c": 14.165}, "sites": [["Ra", "2a", 0, 0, 0], ["Sr", "2b", 0, 0, 0.5], ["Sr", "4d", 0, 0.5, 0.25], ["Cl", "16m", 0.2414, 0.2414, 0.371]], "relaxed_in": "r²SCAN+rVV10", "starting_structure": "a guess, made by putting other elements into another crystal's structure, with its cell estimated from like compounds, by learned potentials and a fit to DFT's volumes"}, "ground_state": {"method": "r²SCAN+rVV10", "program": "our DFT code", "energy_above_hull_meV_per_atom": 25, "magnetic_order": "none"}, "notes_on_the_results": {"notes": ["The rest of the states lies in shells that aren't named, such as most elements' outer s, or in no orbital, as between the atoms. At the conduction-band bottom it is so large that the named shells are a poor description. Most metals' empty p shells aren't projected on, so their neighbours' counts and shares take in part of that weight."]}, "run_times": {"this_property": ["Our DFT code, r²SCAN+rVV10 single point with density of states, 2 runs (12 atoms, 4×4×4 k-mesh, 9×9×9 k-mesh for the density of states): 26 to 28 s each on 16 vCPUs (Intel Xeon).", "Of these, the runs added for the analysis of the shells (methods run: r²SCAN+rVV10) used 7.5 vCPU-minutes.", "Of these, the runs added for the analysis of the band edges (methods run: r²SCAN+rVV10) used 6.9 vCPU-minutes.", "A calculation may also rest on runs that weren't added for it."]}}